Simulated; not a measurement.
{"reaction": "SiF4 + SiH(CH3)3 → SiHF3 + SiF(CH3)3", "what": "Exchange of ligands in the gas: F on Si changes places with H on the Si of SiH(CH3)3.", "about": "One reaction of two uncharged molecules in the gas. The first is a precursor for atomic layer or chemical vapour deposition, a fragment of one or the product of its earlier exchanges, and the other a co-reactant, etchant, by-product or radical that it may meet. Such reactions run where doses overlap, and are only analogues of those on a surface. The reaction was listed by rule, so the same pair may react faster in another way, and its molecules may never have been made. Each is taken as a monomer, though some, such as BH3 and many of Al's, dimerise. Formulas show which atoms are joined, and no multiple bonds.", "method": {"program": "PySCF 2.15.1, in Gaussian basis sets with density fitting. Elements beyond Kr have scalar-relativistic core potentials, and lighter ones no relativity.", "search": "The learned potential OrbMol-v2 searched each molecule's shapes, conformers and spins. It sought the path from random guesses with the bonds half made, and by drawing the free molecules together, and followed each saddle down on both sides. Isomers of one complex are taken to interconvert freely.", "structures": "The lowest few forms of each molecule and the lowest path's saddles were relaxed in ωB97X-D3(BJ), in def2-TZVP with def2-SVP on C and H. So were that path's intermediates, and the reactants' complex and the deepest one where the potential binds them by over 34 kJ/mol, in one whole spin. That functional also gave the harmonic vibrations (by finite differences), the dipoles, the Mayer bond orders and the Hirshfeld charges, whose free atoms are spherical, spin-restricted Hartree–Fock ones.", "energies": "Single points on those structures in def2-TZVPD, with no counterpoise correction. ωB97M-V is the main method, and each molecule has the spin that is lowest in it. Open shells are unrestricted, and so is a singlet saddle, pair's complex or molecule with a partly filled d shell, where ωB97X-D3(BJ) finds that lower. Those states were tested for stability only in that functional, from which the others start. The d⁰ molecules of Cr, Ru and Os were tested too, unless a doubt says otherwise, but are taken as open shells only where all four functionals prefer that by 8 kJ/mol or more, since exact exchange favours it. Other singlet molecules are restricted and untested. r²SCAN has no exact exchange, and usually puts barriers too low. Spin–orbit coupling is left out, but for the levels of free O, OH and halogen atoms, which are from separate first-order PBE0 runs in our DFT code.", "CCSD(T)": "On restricted Hartree–Fock orbitals with a frozen core, in def2-TZVPP, plus MP2's change on going to def2-QZVPP. It isn't extrapolated to a complete basis. Transition metals' outer s and p shells, and the d shells of Ga to Br and In to I, are correlated in these valence bases with no counterpoise correction, which overbinds their saddles and complexes (by up to 26 kJ/mol, or 39%, in a few tests in MP2).", "thermal_terms": "Ideal gases at 1 bar, of rigid rotors with unscaled harmonic vibrations, each in one conformer. The entropy of modes under about 100 cm⁻¹ is damped by Grimme's formula. All the methods share these terms.", "rates": "Transition-state theory from the free reactants over each saddle, with Eckart's tunnelling. That is in series with their meeting, as hard spheres 5 Å across, and with the products' parting, by detailed balance with such a meeting (or for a single product, with its falling apart at kT/h). They're forward rates, in the limit of high pressure, with any complex in a steady state. An error of 10 kJ/mol changes one eightfold at 300 °C. The shared entropies' error can be tenfold too, and isn't in the spread."}, "known_errors": ["Against measurements on small molecules, ωB97M-V missed three of our five marks. Its reaction enthalpies are off by 7 kJ/mol on average (8%) in 27 cases with no transition metal, which passed, and by 20 (24%) in 14 with one, which missed. Its 16 rates of abstraction are off threefold on average, which passed. Its 12 other rates are off twentyfold, and their changes between like cases by 106%, which missed. The worst are its only two of transition metals: Ti(NMe2)4 with NH3 is ten million times too slow, for no known reason, and Fe(CO)4 with H2, which changes spin, 20,000 times too fast. Its 20 activation energies are off by 7 kJ/mol (42%), which missed. In that order CCSD(T), which lacks that Ti case, is off by 6%, 16%, elevenfold, eightfold and 21%. Four more cases have no calculated rate. Nearly all the rates are of silanes and germanes, and none is of Mo, W, Ru, Rh or Ir, nor of an exchange between centres, a silylation, an addition to an oxo or a transfer of O.", "In 47 random cases with a rate, most of them small, a separate search from other random starts gave one over ten times higher in 1 (2%), by 300,000 times, and over ten times lower in 2.", "DFT refines only the potential's lowest saddle for a stage, unless that fails. "], "molecules": {"SiF4": {"spin": "singlet", "reacting_bonds": ["Si–F 1.57 Å, order 1.20"], "charges_e": ["Si +0.69"], "dipole_D": 0.0, "symmetry_number": 12}, "SiH(CH3)3": {"spin": "singlet", "reacting_bonds": ["Si–H 1.49 Å, order 0.94"], "charges_e": ["Si +0.36"], "dipole_D": 0.64, "symmetry_number": 3}, "SiHF3": {"spin": "singlet", "reacting_bonds": ["Si–H 1.46 Å, order 0.97"], "charges_e": ["Si +0.61"], "dipole_D": 1.33, "symmetry_number": 3}, "SiF(CH3)3": {"spin": "singlet", "reacting_bonds": ["Si–F 1.62 Å, order 1.07"], "charges_e": ["Si +0.45"], "dipole_D": 1.9, "symmetry_number": 3}}, "reaction_enthalpy_at_298_K_kJ_mol": {"ωB97M-V": -12.7, "PW6B95-D3(BJ)": -11.8, "PBE0-D3(BJ)": -10.2, "r²SCAN-D4": -9.3, "CCSD(T)": -7.4, "range": "5.3 kJ/mol, 52% of their mean size", "signs": "agree"}, "of_which_zero_point_kJ_mol": -0.4, "reaction_entropy_at_298_K_J_mol_K": 15.3, "ωB97M-V_reaction_free_energy_at_1_bar_kJ_mol": {"100 °C": -18.4, "200 °C": -19.8, "300 °C": -21.3, "400 °C": -22.8}, "paths": [{"whole_spin": "singlet", "tries": 128, "path": "The lowest found. A lower one may exist.", "stages": [{"saddle_between": "the reactants' complex and the products' complex, by descents on the potential, whose saddle is like this one", "imaginary_mode_cm-1": "217i", "enthalpy_over_the_free_reactants_at_298_K_kJ_mol": {"ωB97M-V": 138.3, "PW6B95-D3(BJ)": 133.9, "PBE0-D3(BJ)": 136.0, "r²SCAN-D4": 134.3, "CCSD(T)": 158.5, "range": "24.6 kJ/mol, 18% of their mean size", "signs": "agree"}, "of_which_zero_point_kJ_mol": 4.0, "entropy_at_298_K_J_mol_K": -153.4, "parting": ["Si–F 1.79 Å, order 0.68", "Si–H 1.78 Å, order 0.37"], "forming": ["Si–H 1.56 Å, order 0.59", "Si–F 1.97 Å, order 0.42"], "other_bonds_between_the_two": ["Si–Si 2.84 Å, order 0.19"], "charge_on_the_first_reactants_atoms_e": -0.24, "structure_Å": "F 0.00 0.00 0.00; Si 0.94 -1.09 0.68; F -0.03 -1.52 1.89; F 2.32 -0.50 -0.29; F 1.05 -2.50 -0.05; C 4.78 -1.09 0.59; H 4.91 -1.01 -0.50; H 5.73 -0.90 1.09; H 4.49 -2.14 0.81; Si 3.47 0.07 1.21; H 1.95 -0.66 1.78; C 3.36 1.81 0.59; H 2.37 2.22 0.80; H 3.52 1.86 -0.50; H 4.11 2.44 1.10; C 3.70 0.17 3.08; H 2.93 0.79 3.55; H 4.68 0.64 3.28; H 3.70 -0.82 3.55"}]}], "rates": {"°C": [100, 200, 300, 400], "log10_rate_constant_cm3_per_molecule_and_s": {"ωB97M-V": [-33.9, -29.7, -26.9, -24.9], "PW6B95-D3(BJ)": [-33.3, -29.2, -26.5, -24.6], "PBE0-D3(BJ)": [-33.5, -29.4, -26.7, -24.8], "r²SCAN-D4": [-33.3, -29.2, -26.5, -24.6], "CCSD(T)": [-36.7, -31.9, -28.7, -26.5], "range": [3.4, 2.7, 2.2, 1.9]}, "ωB97M-V_log10_chance_per_collision": [-24.4, -20.2, -17.5, -15.6], "ωB97M-V_limited_at_300_°C_by": "a saddle", "ωB97M-V_tunnelling_factor_at_the_highest_saddle": [1.0, 1.0, 1.0, 1.0]}, "run_times": ["search over shapes, conformers and spins, with the learned potential OrbMol-v2, 4 runs (5 to 14 atoms): 12 to 20 s each on 4 vCPUs (AMD EPYC, Intel Xeon).", "ωB97X-D3(BJ) relaxations and vibrations, and single points in four functionals, in PySCF, 2 runs (5 to 14 atoms): 58 to 220 s each on 8 vCPUs (AMD EPYC, Intel Xeon).", "ωB97X-D3(BJ) relaxations and vibrations, and single points in four functionals, in PySCF, 2 runs (5 to 14 atoms): 61 to 213 s each on 4 vCPUs (AMD EPYC).", "search for a reaction's path, with the learned potential OrbMol-v2, 2 runs (19 atoms): 335 to 534 s each on 16 vCPUs (AMD EPYC, Intel Xeon).", "ωB97X-D3(BJ) saddle search and vibrations, and single points in four functionals, in PySCF (19 atoms): 1,358 s on 8 vCPUs (Intel Xeon).", "CCSD(T) in a triple-zeta basis, and MP2 in that and a quadruple-zeta one, in PySCF (19 atoms): 4,044 s on 32 vCPUs (Intel Xeon).", "CCSD(T) in a triple-zeta basis, and MP2 in that and a quadruple-zeta one, in PySCF, 3 runs (5 to 14 atoms): 86 to 721 s each on 8 vCPUs (AMD EPYC, Intel Xeon).", "CCSD(T) in a triple-zeta basis, and MP2 in that and a quadruple-zeta one, in PySCF (5 atoms): 62 s on 4 vCPUs (AMD EPYC)."]}